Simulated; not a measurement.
{"formula": "Zn3MnSe4", "space_group": "I-42m", "property": "Bader charges", "method": {"name": "r²SCAN, with Bader's analysis of the density", "program": "our DFT code", "known_error": "In our tests on over 100 crystals, our DFT code's and VASP's mean charges of an element differed by 0.01 e in the median, and by about 0.3 e at most, in perchlorates, where our DFT code's match a calculation with all the electrons."}, "notes": ["A Bader charge is not an oxidation state: in a salt it's usually smaller, and in an alloy it also counts how the atoms share the space.", "Our own script averages the atoms' charges, and gives any maximum of the density on a bond between two like atoms of a non-metal or metalloid to those atoms.", "The remaining notes are on the crystal's structure and ground state.", "r²SCAN can choose the wrong magnetic order, or give one to a crystal that really has none."], "caution": "The crystal's structure or ground state is in some doubt; see the notes after the results.", "values": {"mean_charges_e": {"Zn": 0.83, "Mn": 1.13, "Se": -0.91}, "mean_basin_volumes_Å3": {"Zn": 14.7, "Mn": 15.3, "Se": 31.9}}, "structure": {"cell": {"a": 5.72, "c": 11.429}, "sites": [["Zn", "2a", 0, 0, 0], ["Zn", "4d", 0, 0.5, 0.25], ["Mn", "2b", 0, 0, 0.5], ["Se", "8i", 0.2444, 0.2444, 0.1273]], "relaxed_in": "r²SCAN", "starting_structure": "a guess, made by putting other elements into another crystal's structure, and relaxing or resizing it with learned potentials"}, "ground_state": {"method": "r²SCAN", "program": "our DFT code", "energy_above_hull_meV_per_atom": 12, "magnetic_order": "antiferromagnetic"}, "notes_on_the_results": {"notes": ["The remaining notes are on the crystal's structure and ground state.", "Without a U, the gap in r²SCAN of a compound with moments on an open d shell can be several times too narrow."]}, "run_times": {"this_property": ["Our DFT code, r²SCAN single point with Bader charges (16 atoms, 128 k-points, spin-polarised): 86 s on 16 vCPUs (AMD EPYC)."]}}